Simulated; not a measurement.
{"series": "Selective deposition: Si(OH)(OtBu)₃ [tris(tert-butoxy)(hydroxy)silane] on a layer of each inhibitor on bare Ru(0001)", "what_changes": "the inhibitor", "about": "These values are gathered from the members' own records, and the series may have further members that aren't given here. A pair of members is compared in the methods that have both. The methods disagree on it if two put it in opposite orders, each by more than any stated margin, and it's otherwise too close to tell if one is within that margin. Signs are counted likewise. A percentage is null where the mean size is within the margin. Agreement between methods doesn't show that they're right.", "quantities": [{"quantity": "the whole precursor's adsorption energy on the full layer, in eV", "methods_and_checks": ["Plane-wave PAW DFT on slabs in the DFT code. Learned potentials proposed the structures, r²SCAN+rVV10 converged them, and any other method is a single point on those. Energies have no zero-point terms. Each member has the fastest of its searched reactions, by transition-state theory at 250 °C and 10 Pa, so the sort can change along the series. A product can fall back until its by-product leaves, or until a further step uses it up, which is assumed to take a second. An H atom that splits off an arriving molecule on a metal is assumed not to return. The layer is one packing in a small periodic cell, on an ideal slab, and a missing molecule repeats in every cell. A real layer has a range of gaps, and boundaries and dirt, and can spread aside to make room. A co-reactant can also change it, as by hydrolysing a silane's remaining ligands. So these numbers don't say whether a real film grows. No barrier in a layer has been checked against a measurement. Forty cases on layers were searched again, from another seed and with twice the effort. In r²SCAN+rVV10, 76 bound states moved by 0.06 eV on average (5% of the binding), and three were lower by 0.2 to 0.9 eV. 126 reactions' tops moved by 0.15 eV (13% of their mean distance from the gas's level): 12 were lower by 0.2 to 1.3 eV, and 14 higher by 0.2 to 1.0. So the fastest rate at 250 °C moved over a hundredfold on 17 of 75 faces. Both searches share their potentials and their rules for sites, and can miss the same path. These are calculated steps on ideal slabs, and no forecast of whether or where a film grows, even where the methods agree. A rule that we built on such steps called 22 of 50 published cases of selective deposition rightly (44%), where always saying “no selectivity” gets 25."], "members": [{"member": "SiMe₃(NMe₂) [(dimethylamino)trimethylsilane]", "r²SCAN+rVV10": -0.86, "rev-vdW-DF2": -0.74, "optB88-vdW": -1.1}, {"member": "aniline", "r²SCAN+rVV10": -1.57, "rev-vdW-DF2": -1.37, "optB88-vdW": -1.72}]}, {"quantity": "the energy of the fastest reaction's top on the full layer, from the reactants, in eV", "methods_and_checks": ["Plane-wave PAW DFT on slabs in the DFT code. Learned potentials proposed the structures, r²SCAN+rVV10 converged them, and any other method is a single point on those. Energies have no zero-point terms. Each member has the fastest of its searched reactions, by transition-state theory at 250 °C and 10 Pa, so the sort can change along the series. A product can fall back until its by-product leaves, or until a further step uses it up, which is assumed to take a second. An H atom that splits off an arriving molecule on a metal is assumed not to return. The layer is one packing in a small periodic cell, on an ideal slab, and a missing molecule repeats in every cell. A real layer has a range of gaps, and boundaries and dirt, and can spread aside to make room. A co-reactant can also change it, as by hydrolysing a silane's remaining ligands. So these numbers don't say whether a real film grows. No barrier in a layer has been checked against a measurement. Forty cases on layers were searched again, from another seed and with twice the effort. In r²SCAN+rVV10, 76 bound states moved by 0.06 eV on average (5% of the binding), and three were lower by 0.2 to 0.9 eV. 126 reactions' tops moved by 0.15 eV (13% of their mean distance from the gas's level): 12 were lower by 0.2 to 1.3 eV, and 14 higher by 0.2 to 1.0. So the fastest rate at 250 °C moved over a hundredfold on 17 of 75 faces. Both searches share their potentials and their rules for sites, and can miss the same path. These are calculated steps on ideal slabs, and no forecast of whether or where a film grows, even where the methods agree. A rule that we built on such steps called 22 of 50 published cases of selective deposition rightly (44%), where always saying “no selectivity” gets 25."], "members": [{"member": "aniline", "note": "Si(OH)(OtBu)₃ → C₁₂H₂₇O₄Si* + H*, by O–H scission.", "r²SCAN+rVV10": -0.71, "rev-vdW-DF2": -0.45, "optB88-vdW": -0.78}]}, {"quantity": "the whole precursor's adsorption energy on the layer with one molecule missing, in eV", "methods_and_checks": ["Plane-wave PAW DFT on slabs in the DFT code. Learned potentials proposed the structures, r²SCAN+rVV10 converged them, and any other method is a single point on those. Energies have no zero-point terms. Each member has the fastest of its searched reactions, by transition-state theory at 250 °C and 10 Pa, so the sort can change along the series. A product can fall back until its by-product leaves, or until a further step uses it up, which is assumed to take a second. An H atom that splits off an arriving molecule on a metal is assumed not to return. The layer is one packing in a small periodic cell, on an ideal slab, and a missing molecule repeats in every cell. A real layer has a range of gaps, and boundaries and dirt, and can spread aside to make room. A co-reactant can also change it, as by hydrolysing a silane's remaining ligands. So these numbers don't say whether a real film grows. No barrier in a layer has been checked against a measurement. Forty cases on layers were searched again, from another seed and with twice the effort. In r²SCAN+rVV10, 76 bound states moved by 0.06 eV on average (5% of the binding), and three were lower by 0.2 to 0.9 eV. 126 reactions' tops moved by 0.15 eV (13% of their mean distance from the gas's level): 12 were lower by 0.2 to 1.3 eV, and 14 higher by 0.2 to 1.0. So the fastest rate at 250 °C moved over a hundredfold on 17 of 75 faces. Both searches share their potentials and their rules for sites, and can miss the same path. These are calculated steps on ideal slabs, and no forecast of whether or where a film grows, even where the methods agree. A rule that we built on such steps called 22 of 50 published cases of selective deposition rightly (44%), where always saying “no selectivity” gets 25."], "members": [{"member": "SiMe₃(NMe₂) [(dimethylamino)trimethylsilane]", "r²SCAN+rVV10": -1.33, "rev-vdW-DF2": -1.05, "optB88-vdW": -1.48}, {"member": "aniline", "r²SCAN+rVV10": -1.89, "rev-vdW-DF2": -1.51, "optB88-vdW": -1.83}]}, {"quantity": "the energy of the fastest reaction's top on the layer with one molecule missing, from the reactants, in eV", "methods_and_checks": ["Plane-wave PAW DFT on slabs in the DFT code. Learned potentials proposed the structures, r²SCAN+rVV10 converged them, and any other method is a single point on those. Energies have no zero-point terms. Each member has the fastest of its searched reactions, by transition-state theory at 250 °C and 10 Pa, so the sort can change along the series. A product can fall back until its by-product leaves, or until a further step uses it up, which is assumed to take a second. An H atom that splits off an arriving molecule on a metal is assumed not to return. The layer is one packing in a small periodic cell, on an ideal slab, and a missing molecule repeats in every cell. A real layer has a range of gaps, and boundaries and dirt, and can spread aside to make room. A co-reactant can also change it, as by hydrolysing a silane's remaining ligands. So these numbers don't say whether a real film grows. No barrier in a layer has been checked against a measurement. Forty cases on layers were searched again, from another seed and with twice the effort. In r²SCAN+rVV10, 76 bound states moved by 0.06 eV on average (5% of the binding), and three were lower by 0.2 to 0.9 eV. 126 reactions' tops moved by 0.15 eV (13% of their mean distance from the gas's level): 12 were lower by 0.2 to 1.3 eV, and 14 higher by 0.2 to 1.0. So the fastest rate at 250 °C moved over a hundredfold on 17 of 75 faces. Both searches share their potentials and their rules for sites, and can miss the same path. These are calculated steps on ideal slabs, and no forecast of whether or where a film grows, even where the methods agree. A rule that we built on such steps called 22 of 50 published cases of selective deposition rightly (44%), where always saying “no selectivity” gets 25."], "members": [{"member": "SiMe₃(NMe₂) [(dimethylamino)trimethylsilane]", "note": "Si(OH)(OtBu)₃ → C₁₂H₂₇O₄Si* + H*, by O–H scission.", "r²SCAN+rVV10": -0.85, "rev-vdW-DF2": -0.53, "optB88-vdW": -0.91}, {"member": "aniline", "note": "Si(OH)(OtBu)₃ → C₁₂H₂₇O₄Si* + H*, by O–H scission, with the H going to an inhibitor's N. ", "r²SCAN+rVV10": -1.83, "rev-vdW-DF2": -1.47, "optB88-vdW": -1.79}]}]}